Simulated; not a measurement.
{"formula": "Y9Mg5Ni4", "space_group": "P4/mmm", "property": "orbital make-up of the electronic states", "method": {"name": "r²SCAN, with Löwdin's projections of the states", "program": "our DFT code", "known_error": "In our tests on 61 crystals, our DFT code and VASP agreed within 0.05 eV on a centre and 1 point on a share nine times in ten, but another choice of orbitals often changes a share by 10 to 60% of itself, and typically moves a centre by 0.1 eV, or by 0.3 for an early metal's d and 0.7 for a metal's p."}, "notes": ["Our DFT code projects the states on free atoms' orbitals, made orthogonal by Löwdin's method, and our own script averages over energy, so counts and shares are approximate.", "A shell's centre is the mean energy of the middle 80% of its filled states, over all its element's atoms, and its marks are the means around their 10% and 90% points. Its count includes its share of the bonds, so a formally empty shell has one too.", "Energies are from the Fermi level, and states are counted down to −12 eV, or −17 for Y 4d. A shell may have gaps between its marks, so its centre is a mean and needn't be a level. Weight in a distant band can pull a mark far out, and the centre too.", "Densities of states are of both spins, and are converged to about 5%, except beside narrow peaks and in dips. Those at the Fermi level are averaged over about 0.1 eV, so beside a steep edge they take in its tail.", "The rest of the states lies in shells that aren't named, such as most elements' outer s, or in no orbital, as between the atoms. Most metals' empty p shells aren't projected on, so their neighbours' counts and shares take in part of that weight.", "The d shell of Y is wide enough to take in part of the neighbours' states, so its weight in the filled states and at the Fermi level can be too high."], "structure": {"cell": {"a": 10.934, "c": 3.652}, "sites": [["Y", "1a", 0, 0, 0], ["Y", "4k", 0.3221, 0.3221, 0.5], ["Y", "4m", 0.2756, 0, 0.5], ["Mg", "1c", 0.5, 0.5, 0], ["Mg", "4n", 0.1428, 0.5, 0], ["Ni", "4j", 0.1895, 0.1895, 0]], "relaxed_in": "r²SCAN", "starting_structure": "a guess, made by putting other elements into another crystal's structure, and relaxing or resizing it with learned potentials"}, "values": {"filled_shells": {"Y 4d": {"electrons_per_atom": 2.3, "centre_eV": -1.57, "lower_mark_eV": -3.1, "upper_mark_eV": -0.3}, "Ni 3d": {"electrons_per_atom": 8.9, "centre_eV": -1.89, "lower_mark_eV": -2.4, "upper_mark_eV": -1.2}}, "states_at_the_fermi_level_per_eV_per_atom": 0.75, "mean_states_per_eV_per_atom_in_ranges_from_the_fermi_level": {"−1.5 to 0 eV": 0.75, "−0.3 to 0 eV": 0.81, "0 to 0.3 eV": 0.89, "0 to 1.5 eV": 0.85}, "shares_at_the_fermi_level_percent": {"Y 4d": 63, "Ni 3d": 8, "the rest": 30}, "states_at_the_fermi_level_per_eV_per_atom_of_its_element": {"Y 4d": 0.94, "Ni 3d": 0.25}}, "ground_state": {"method": "r²SCAN", "program": "our DFT code", "energy_above_hull_meV_per_atom": 1, "magnetic_order": "none"}, "notes_on_the_results": {"notes": ["Within 1.5 eV of the Fermi level the density of states, per eV and atom and averaged over about 0.1 eV, is highest (1.06) at +1.30 eV. Within 1.5 eV of the Fermi level it is lowest (0.61) at +0.45 eV."]}, "run_times": {"this_property": ["Our DFT code, r²SCAN single point with density of states (18 atoms, 160 k-points, 648-point k-mesh for the density of states): 48 s on 16 vCPUs (AMD EPYC)."]}}